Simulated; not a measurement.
{"property": "segregation of a dopant, solute or vacancy to a planar fault", "host": "Mo", "host_structure": "bcc", "fault": "top of the slip by 1/2[1 -1 1] on (1 1 0)", "guest": "Be on a site of Mo", "series": ["Guests on sites of Mo at the top of the slip by 1/2[1 -1 1] on (1 1 0) in bcc Mo"], "definition": "A segregation energy is that of the cell with the guest at a site, less that with it at the reference, 10.1 Å from the fault's middle. A negative one means that the fault binds the guest. The crystal has slipped by 0.50 of the vector, where its energy is highest, so a negative one lowers the barrier to slip.", "method": "r²SCAN, with plane waves and PAW, in a fixed periodic cell of 120 sites, in which the faults lie 22 Å apart and the guest 8.9 Å from its images. The learned potential PET-MAD, which knows no charge, relaxed 15 starts, with the guest or its neighbours pushed off each site. r²SCAN relaxed every atom, from each ideal site, keeping each start's symmetry, with each atomic plane's centre held sideways. The plane waves faded out smoothly about a cutoff of 450 eV, with Gaussian smearing of 0.2 eV, and energies are taken to zero width. It was relaxed on 4×3×1 k-points, and its energy is on 7×6×2 (generalised). The DFT code's search for lower electronic states ran on each final structure, on the coarser mesh, and included magnetic ones. PBEsol and RPBE repeated the main sites as single points on r²SCAN's structures, at 300 and 300 eV. The structures were scaled by 0.993 for PBEsol and 1.008 for RPBE, which brings the pure host to that functional's own volume. There is no spin–orbit coupling, and no vibration or temperature. Neighbours are listed out to 3.33 Å, or to 1.22 times the nearest one's distance if that is more.", "known_errors": "These segregation energies haven't been checked against measurements. Wider or longer cells, or denser k-meshes, moved the energies of ten substitutional solutes in nonmagnetic elemental metals by 0.005 eV (5%) on average, and at most by 0.02. Larger cells weren't tried in compounds. A search with three times the starts and no symmetry changed one of 13 cases drawn at random, none of them an interstitial, by over 0.01 eV. That was Ni in TiN, by 0.06, which can leave its site in several directions. A metal's expansion is an estimate, corrected by the finer mesh's stress and a guessed stiffness, and can differ by 0.05 Å from its relaxed structure's.", "segregation_energy_on_the_site_nearest_the_fault's_middle_eV": {"r2SCAN": -0.583, "PBEsol": -0.508, "RPBE": -0.501}, "agreement": "The methods agree on the sign. They span 0.082, or 15% of their mean size.", "sites": [{"height_ang": -1.21, "segregation_energy_eV": {"r2SCAN": -0.583, "PBEsol": -0.508, "RPBE": -0.501}, "r2SCAN": {"without_the_guest": {"neighbours_ang": "2 Mo at 2.723, 4 Mo at 2.729, 2 Mo at 2.787, 2 Mo at 3.145, 2 Mo at 3.151", "bader_charge_e": -0.01}, "neighbours_ang": "2 Mo at 2.609, 3 Mo at 2.698, 1 Mo at 2.703, 1 Mo at 2.759, 1 Mo at 2.766, 2 Mo at 2.987, 1 Mo at 3.077, 1 Mo at 3.083", "move_off_the_site_ang": 0.14, "bader_charge_e": 0.7, "segregation_on_the_coarser_mesh_eV": -0.611}}, {"height_ang": -3.44, "segregation_energy_eV": {"r2SCAN": 0.04, "PBEsol": 0.077, "RPBE": 0.062}, "r2SCAN": {"without_the_guest": {"neighbours_ang": "4 Mo at 2.723, 4 Mo at 2.729, 4 Mo at 3.146, 2 Mo at 3.151", "bader_charge_e": 0.0}, "neighbours_ang": "2 Mo at 2.702, 2 Mo at 2.729, 3 Mo at 2.737, 1 Mo at 2.741, 2 Mo at 3.063, 2 Mo at 3.071, 2 Mo at 3.114", "move_off_the_site_ang": 0.03, "bader_charge_e": 0.69, "segregation_on_the_coarser_mesh_eV": 0.013}}, {"height_ang": -5.66, "segregation_energy_eV": {"r2SCAN": 0.037}, "r2SCAN": {"without_the_guest": {"neighbours_ang": "2 Mo at 2.723, 6 Mo at 2.729, 2 Mo at 3.146, 4 Mo at 3.152", "bader_charge_e": 0.0}, "neighbours_ang": "4 Mo at 2.724, 4 Mo at 2.732, 4 Mo at 3.084, 2 Mo at 3.109", "move_off_the_site_ang": 0.01, "bader_charge_e": 0.71, "segregation_on_the_coarser_mesh_eV": 0.028}}, {"height_ang": -7.89, "segregation_energy_eV": {"r2SCAN": 0.0}, "r2SCAN": {"without_the_guest": {"neighbours_ang": "8 Mo at 2.729, 6 Mo at 3.151", "bader_charge_e": 0.0}, "neighbours_ang": "4 Mo at 2.727, 3 Mo at 2.731, 1 Mo at 2.735, 3 Mo at 3.088, 1 Mo at 3.092, 2 Mo at 3.107", "move_off_the_site_ang": 0.0, "bader_charge_e": 0.71, "segregation_on_the_coarser_mesh_eV": -0.011}}, {"height_ang": -10.11, "role": "the reference", "stands_at_eV": 0.0, "r2SCAN": {"without_the_guest": {"neighbours_ang": "8 Mo at 2.729, 6 Mo at 3.151", "bader_charge_e": 0.0}, "neighbours_ang": "2 Mo at 2.724, 5 Mo at 2.730, 1 Mo at 2.734, 2 Mo at 3.086, 2 Mo at 3.093, 2 Mo at 3.107", "move_off_the_site_ang": 0.01, "bader_charge_e": 0.71}}], "change_in_the_fault's_energy_for_each_percent_of_those_sites_mJ_per_m2": {"about": "It's an estimate for dilute guests spread at random, with no segregation. One part sums the energies on the 6 atomic planes of Mo nearest the fault, and is uncertain by about 0.7, from the reference alone. The other is from the fault's own stress, as each per cent changes the lattice by −0.102%, taken as alike along all axes.", "r2SCAN": -25.3, "its_parts": {"from_the_sites": -23.1, "from_the_lattice": -2.2}}, "relaxation_volume_at_the_reference_from_the_cell's_pressure_r2SCAN_ang3": -4.8, "clean_fault_r2SCAN": {"energy_mJ_per_m2": 1555, "expansion_along_the_normal_ang": 0.18, "volume_for_each_site_ang3": 15.77}, "perfect_crystal_r2SCAN": {"space_group": "Im-3m (229)", "unstrained_cell_to_which_the_indices_refer": {"a_ang": 3.151, "b_ang": 3.151, "c_ang": 3.151, "alpha": 90.0, "beta": 90.0, "gamma": 90.0}, "bulk_modulus_at_fixed_shape_and_sites_GPa": 272}, "structures_r2SCAN": {"about": "The atoms are those nearest the guest, in Å from it, with z along the fault's normal.", "cell_ang": [[7.277, -5.145, 0.0], [1.819, 10.291, 0.0], [0.455, -1.286, 22.457]], "at_a_height_of_-1.21_ang": ["Be 0.000 0.000 0.000", "Mo 0.908 1.292 -2.075", "Mo -0.917 -1.294 -2.074", "Mo -0.912 2.533 0.157", "Mo 2.692 -0.009 0.159", "Mo 0.903 -2.539 0.156", "Mo -2.699 0.005 0.162", "Mo 1.321 -0.021 2.422", "Mo -1.332 0.024 2.424", "Mo 1.777 -1.261 -2.041", "Mo -1.783 1.260 -2.041", "Mo 1.774 2.510 0.142", "Mo -1.784 -2.510 0.143", "Mo 0.460 2.625 2.594", "Mo -0.469 -2.624 2.595", "Mo 2.268 -2.557 2.555", "Mo -2.277 2.558 2.557", "Mo -0.004 -0.001 -4.300", "Mo -0.007 3.860 -2.061", "Mo -0.002 -3.861 -2.061", "Mo 3.642 1.280 -2.063", "Mo -3.652 -1.280 -2.063", "Mo 3.636 -2.572 0.127", "Mo 4.077 0.013 2.565", "Mo 3.174 2.568 2.563", "Mo -3.180 -2.574 2.566", "Mo -0.455 1.274 4.754", "Mo 0.446 -1.276 4.755"], "at_the_reference": ["Be 0.000 0.000 0.000", "Mo 0.909 1.287 -2.221", "Mo -0.914 -1.291 -2.221", "Mo 0.909 1.287 2.227", "Mo 2.730 -0.004 0.003", "Mo -0.913 -1.288 2.228", "Mo -0.916 2.573 0.006", "Mo 0.911 -2.574 0.004", "Mo -2.734 0.001 0.005", "Mo -1.786 1.262 -2.178", "Mo 1.784 -1.265 -2.178", "Mo 1.782 -1.265 2.187", "Mo -1.786 1.262 2.187", "Mo 1.792 2.536 0.005", "Mo -1.795 -2.539 0.005", "Mo -0.001 -0.002 -4.443", "Mo 3.640 1.282 -2.216", "Mo -0.006 3.861 -2.214", "Mo -3.643 -1.284 -2.215", "Mo 0.004 -3.863 -2.215", "Mo -0.003 -0.001 4.454", "Mo 3.641 1.281 2.224", "Mo -0.007 3.861 2.223", "Mo 3.637 -2.574 0.005", "Mo 0.004 -3.863 2.223", "Mo -3.644 -1.284 2.224"]}, "run_times": ["r²SCAN relaxation of the perfect crystal, in the DFT code (1 atoms): 13 s on 8 vCPUs (AMD EPYC).", "r²SCAN single points of the perfect crystal, in the DFT code (10 atoms): 82 s on 8 vCPUs (AMD EPYC).", "r²SCAN relaxations and single points along a slip, in the DFT code (10 atoms): 1,217 s on 16 vCPUs (AMD EPYC).", "a search of a guest's sites and forms on the learned potential PET-MAD (120 atoms): 89 s on 16 vCPUs (AMD EPYC).", "r²SCAN runs of the wide cell without a guest, in the DFT code, 2 runs (120 atoms): 405 to 1,211 s each on 16 vCPUs (AMD EPYC, Intel Xeon).", "r²SCAN relaxation and single point of a guest at one site, in the DFT code, 5 runs (120 atoms): 2,269 to 2,767 s each on 16 vCPUs (AMD EPYC).", "PBEsol search for the perfect crystal's volume, in the DFT code (1 atoms): 5 s on 8 vCPUs (AMD EPYC).", "PBEsol single points on r²SCAN's structures, in the DFT code, 3 runs (120 atoms): 634 to 719 s each on 16 vCPUs (AMD EPYC, Intel Xeon).", "RPBE search for the perfect crystal's volume, in the DFT code (1 atoms): 6 s on 8 vCPUs (AMD EPYC).", "RPBE single points on r²SCAN's structures, in the DFT code, 3 runs (120 atoms): 650 to 805 s each on 16 vCPUs (AMD EPYC)."]}